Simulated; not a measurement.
{"series": "Thermal ALD from MoF5 and (CH3)2NNH2", "what_changes": "the film or its face", "about": "These values are gathered from the members' own records, and the series may have further members that aren't given here. A pair of members is compared in the methods that have both. The methods disagree on it if two put it in opposite orders, each by more than any stated margin, and it's otherwise too close to tell if one is within that margin. Signs are counted likewise. A percentage is null where the mean size is within the margin. Agreement between methods doesn't show that they're right.", "quantities": [{"quantity": "the lowest temperature at which the precursor by itself goes on depositing its metal, or a carbide, nitride, oxide or phosphide of it, in K", "methods_and_checks": ["Our own mean-field simulations of thermal ALD on one face of the film, every 25 °C from 50 to 650 °C, with rate constants from plane-wave DFT: rev-vdW-DF2's structures and vibrations, and each functional's single points. Doses are 10 Pa of the precursor for 2 s and 100 Pa of each co-reactant for 10 s. optB88-vdW is close kin to rev-vdW-DF2, and RPBE has no dispersion, which can give a molecule a false barrier to landing. The model has only the film's own surface and buries free carbon only where a quantity says so, so it can miss the decomposition that ends a real window. It assumes that by-products never return, so that an uphill cycle can run, that a dose of Si or B limits itself, and that just one layer of a compound film can react in a cycle, and mixes freely. It also assumes that H and a co-reactant's own species don't crowd the precursor's, though in DFT's layers they do. Many windows rest on that, so a note gives rev-vdW-DF2's value with shared crowding where it differs. Each cycle has its own list of steps, whose choice can change a carbon-bearing precursor's growth hundreds of times, and decide whether there is any. A full layer can jam, since a step's products need their whole size in it, which can give a false lack of growth. Growth can be very sensitive to those sizes: making one residue 7% smaller cut one cycle's a hundredfold, and giving fragments that differ only in H their own sizes, in place of one, moved some onsets by over 200 K, in several functionals alike. Growth counts as the film's where it's near its composition, the precursor doesn't go on depositing with its residues, and no one foreign solid stays favoured, with over one atom a nm² of its foreign elements on the face, through all the doses (in unlimited growth, the precursor's) of the last cycle, or of most of the last ones where they swing. One usually is after some dose, so a real film may be impure. Growth doesn't count as self-limited where a longer dose of the precursor, or of a co-reactant with Al or Zn, was found to raise the deposit steeply, to several layers. All four functionals put every checked deposition from a halide, a carbonyl or RuO4 too far uphill, by about half of its enthalpy's mean size, so a lack of growth, or etching, may be false even where they agree. This model missed our pass mark against published processes (70% of each outcome right, and temperatures within 50 K, better than guessing their median and 75% in order). So did an earlier version, whose cases guided its changes. It ran at its own doses, on flat faces, and is fitted to no case, but wasn't built blind to any. Growth counted, self-limited or not, at any temperature that the paper tried, unless one foreign solid stayed favoured. The figures are rev-vdW-DF2's. Its new cases are too few for a pass. Of 6 processes that grew the metal, it grew it in 3, but all of those are just old cases with one more dose. In 6 that grew an oxide or a nitride, it grew no metal, but nothing else either. For 7 precursors, its temperatures of decomposition were a mean 219 K from the published ones (42% of the absolute temperature; +162 K with its sign), or 120 K (23%; +40 K) if their carbon can become graphite, against 85 K for guessing their median. Many of the published ones are only upper bounds, and one is disputed. On the old cases, which are no test of the changes, it grew the metal in 19 of the 24 that did (RPBE in 4, and rev-vdW-DF2 in 2 if every adsorbate crowds every other), and wrongly in 3 of the 11 that didn't. It was off by 78 K (16%; +58 K) in 18 lowest reported temperatures of growth, against 47 K for guessing, and by 267 K (50%; +255 K) in 8 of decomposition, or 126 K (24%; +37 K) with graphite, against 86 K. Temperatures outside 50 to 650 °C count as those ends, and without graphite 9 of the 15 precursors didn't decompose below 650 °C. Most of the processes that grew the metal burn the ligands of Ru, Rh or Ir, and none confirms the model's growth from a chloride, or of a silicide or an aluminide. The model also missed our pass mark on published processes for Co, Cu, Ni, Pt, W and four nitrides, with no silicide or aluminide among them. They were listed beforehand, but the model was then changed after runs on closely related cycles, and a few weren't calculated. In rev-vdW-DF2 it grew the metal in 13 of 15 that did (7 if every adsorbate crowds every other, and 4 in RPBE), though two of those were only a Cu precursor's own decomposition. The count stayed at 13 until more of nitrogen's steps were added, which made it 14, but that came after these results had been seen, so the gain is no test. It grew the metal in just 2 of 12 more that had been set aside as poorer tests. It grew a conducting nitride in 2 of 10 that did, and only from 450 °C. Of 28 that gave an oxide, another nitride or nothing, it wrongly grew the conductor in 11 (4 with that crowding), and nothing in 14. With O₂ or O₃ as the only co-reactant, all 12 processes of Co, Cu, Ni and W really gave oxides, but it gave the metal in 7. It was off by a mean 122 K (23% of the absolute temperature; +89 K with its sign) in 11 lowest reported temperatures of growth, most of all on the nitrides, against 79 K for guessing their median. In 11 temperatures of decomposition, many only bounds and none on Cu or Ni, it was off by 264 K (51%; +264 K), or 135 K (26%; +84 K) with graphite, against 66 K. Those figures count as 650 °C the 2 that didn't grow below that, and the 7 that didn't decompose (1 with graphite)."], "members": [{"member": "Mo(110)", "note": "None up to 923 K in rev-vdW-DF2 and RPBE. MoF4 leaves as fast as its vapour pressure in the model allows at 100 °C in rev-vdW-DF2; 175 to 225 °C in r²SCAN+rVV10; 150 to 175 °C in optB88-vdW. That rate is an upper bound, and the pressure can be several powers of ten off, so any etching, onset or end of growth there is unsure.", "r²SCAN+rVV10": 448.0, "optB88-vdW": 423.0}, {"member": "β-Mo₂N(001)", "note": "None up to 923 K in r²SCAN+rVV10, optB88-vdW and RPBE. On a nitride the model has only some of the states through which a real cycle may run, and the metal has to lose its halogens and organic ligands before it joins the film. That can decide the outcome, so a lack of growth may be false. Any metal from the precursor by itself grows at this compound face's rates, though it would soon cover the face, so such growth may be false. MoF4 leaves as fast as its vapour pressure in the model allows at 225 to 300 °C in r²SCAN+rVV10; 200 to 250 °C in optB88-vdW. That rate is an upper bound, and the pressure can be several powers of ten off, so any etching, onset or end of growth there is unsure.", "rev-vdW-DF2": 873.0}]}, {"quantity": "the width of the film's window of self-limited growth up to 400 °C, in K (25 for each temperature in it)", "methods_and_checks": ["Our own mean-field simulations of thermal ALD on one face of the film, every 25 °C from 50 to 650 °C, with rate constants from plane-wave DFT: rev-vdW-DF2's structures and vibrations, and each functional's single points. Doses are 10 Pa of the precursor for 2 s and 100 Pa of each co-reactant for 10 s. optB88-vdW is close kin to rev-vdW-DF2, and RPBE has no dispersion, which can give a molecule a false barrier to landing. The model has only the film's own surface and buries free carbon only where a quantity says so, so it can miss the decomposition that ends a real window. It assumes that by-products never return, so that an uphill cycle can run, that a dose of Si or B limits itself, and that just one layer of a compound film can react in a cycle, and mixes freely. It also assumes that H and a co-reactant's own species don't crowd the precursor's, though in DFT's layers they do. Many windows rest on that, so a note gives rev-vdW-DF2's value with shared crowding where it differs. Each cycle has its own list of steps, whose choice can change a carbon-bearing precursor's growth hundreds of times, and decide whether there is any. A full layer can jam, since a step's products need their whole size in it, which can give a false lack of growth. Growth can be very sensitive to those sizes: making one residue 7% smaller cut one cycle's a hundredfold, and giving fragments that differ only in H their own sizes, in place of one, moved some onsets by over 200 K, in several functionals alike. Growth counts as the film's where it's near its composition, the precursor doesn't go on depositing with its residues, and no one foreign solid stays favoured, with over one atom a nm² of its foreign elements on the face, through all the doses (in unlimited growth, the precursor's) of the last cycle, or of most of the last ones where they swing. One usually is after some dose, so a real film may be impure. Growth doesn't count as self-limited where a longer dose of the precursor, or of a co-reactant with Al or Zn, was found to raise the deposit steeply, to several layers. All four functionals put every checked deposition from a halide, a carbonyl or RuO4 too far uphill, by about half of its enthalpy's mean size, so a lack of growth, or etching, may be false even where they agree. This model missed our pass mark against published processes (70% of each outcome right, and temperatures within 50 K, better than guessing their median and 75% in order). So did an earlier version, whose cases guided its changes. It ran at its own doses, on flat faces, and is fitted to no case, but wasn't built blind to any. Growth counted, self-limited or not, at any temperature that the paper tried, unless one foreign solid stayed favoured. The figures are rev-vdW-DF2's. Its new cases are too few for a pass. Of 6 processes that grew the metal, it grew it in 3, but all of those are just old cases with one more dose. In 6 that grew an oxide or a nitride, it grew no metal, but nothing else either. For 7 precursors, its temperatures of decomposition were a mean 219 K from the published ones (42% of the absolute temperature; +162 K with its sign), or 120 K (23%; +40 K) if their carbon can become graphite, against 85 K for guessing their median. Many of the published ones are only upper bounds, and one is disputed. On the old cases, which are no test of the changes, it grew the metal in 19 of the 24 that did (RPBE in 4, and rev-vdW-DF2 in 2 if every adsorbate crowds every other), and wrongly in 3 of the 11 that didn't. It was off by 78 K (16%; +58 K) in 18 lowest reported temperatures of growth, against 47 K for guessing, and by 267 K (50%; +255 K) in 8 of decomposition, or 126 K (24%; +37 K) with graphite, against 86 K. Temperatures outside 50 to 650 °C count as those ends, and without graphite 9 of the 15 precursors didn't decompose below 650 °C. Most of the processes that grew the metal burn the ligands of Ru, Rh or Ir, and none confirms the model's growth from a chloride, or of a silicide or an aluminide. The model also missed our pass mark on published processes for Co, Cu, Ni, Pt, W and four nitrides, with no silicide or aluminide among them. They were listed beforehand, but the model was then changed after runs on closely related cycles, and a few weren't calculated. In rev-vdW-DF2 it grew the metal in 13 of 15 that did (7 if every adsorbate crowds every other, and 4 in RPBE), though two of those were only a Cu precursor's own decomposition. The count stayed at 13 until more of nitrogen's steps were added, which made it 14, but that came after these results had been seen, so the gain is no test. It grew the metal in just 2 of 12 more that had been set aside as poorer tests. It grew a conducting nitride in 2 of 10 that did, and only from 450 °C. Of 28 that gave an oxide, another nitride or nothing, it wrongly grew the conductor in 11 (4 with that crowding), and nothing in 14. With O₂ or O₃ as the only co-reactant, all 12 processes of Co, Cu, Ni and W really gave oxides, but it gave the metal in 7. It was off by a mean 122 K (23% of the absolute temperature; +89 K with its sign) in 11 lowest reported temperatures of growth, most of all on the nitrides, against 79 K for guessing their median. In 11 temperatures of decomposition, many only bounds and none on Cu or Ni, it was off by 264 K (51%; +264 K), or 135 K (26%; +84 K) with graphite, against 66 K. Those figures count as 650 °C the 2 that didn't grow below that, and the 7 that didn't decompose (1 with graphite)."], "members": [{"member": "Mo(110)", "note": "MoF4 leaves as fast as its vapour pressure in the model allows at 100 °C in rev-vdW-DF2; 175 to 225 °C in r²SCAN+rVV10; 150 to 175 °C in optB88-vdW. That rate is an upper bound, and the pressure can be several powers of ten off, so any etching, onset or end of growth there is unsure. Up to 400 °C the film is etched as MoF4 in only some functionals (375 to 400 °C in RPBE), so that may be their error.", "rev-vdW-DF2": 0.0, "r²SCAN+rVV10": 0.0, "optB88-vdW": 0.0, "RPBE": 0.0}, {"member": "β-Mo₂N(001)", "note": "On a nitride the model has only some of the states through which a real cycle may run, and the metal has to lose its halogens and organic ligands before it joins the film. That can decide the outcome, so a lack of growth may be false. Any metal from the precursor by itself grows at this compound face's rates, though it would soon cover the face, so such growth may be false. MoF4 leaves as fast as its vapour pressure in the model allows at 225 to 300 °C in r²SCAN+rVV10; 200 to 250 °C in optB88-vdW. That rate is an upper bound, and the pressure can be several powers of ten off, so any etching, onset or end of growth there is unsure.", "rev-vdW-DF2": 0.0, "r²SCAN+rVV10": 0.0, "optB88-vdW": 0.0, "RPBE": 0.0}], "agreement": {"margin": 25.0, "all methods but RPBE": {"on_each_member's_sign": {"agree": 0, "disagree": 0, "too_close_to_tell": 2}, "on_each_pair's_order": {"agree": 0, "disagree": 0, "too_close_to_tell": 1}}, "all methods": {"on_each_member's_sign": {"agree": 0, "disagree": 0, "too_close_to_tell": 2}, "on_each_pair's_order": {"agree": 0, "disagree": 0, "too_close_to_tell": 1}}, "r²SCAN+rVV10 against rev-vdW-DF2": {"on_each_member's_sign": {"agree": 0, "disagree": 0, "too_close_to_tell": 2}, "on_each_pair's_order": {"agree": 0, "disagree": 0, "too_close_to_tell": 1}, "mean_difference": 0.0, "mean_absolute_difference_as_percent_of_the_mean_size": null, "mean_absolute_difference_in_changes_between_members_as_percent_of_their_mean_size": null}, "optB88-vdW against rev-vdW-DF2": {"on_each_member's_sign": {"agree": 0, "disagree": 0, "too_close_to_tell": 2}, "on_each_pair's_order": {"agree": 0, "disagree": 0, "too_close_to_tell": 1}, "mean_difference": 0.0, "mean_absolute_difference_as_percent_of_the_mean_size": null, "mean_absolute_difference_in_changes_between_members_as_percent_of_their_mean_size": null}, "RPBE against rev-vdW-DF2": {"on_each_member's_sign": {"agree": 0, "disagree": 0, "too_close_to_tell": 2}, "on_each_pair's_order": {"agree": 0, "disagree": 0, "too_close_to_tell": 1}, "mean_difference": 0.0, "mean_absolute_difference_as_percent_of_the_mean_size": null, "mean_absolute_difference_in_changes_between_members_as_percent_of_their_mean_size": null}}}]}